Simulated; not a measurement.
{"formula": "RaPbF6", "space_group": "R-3", "property": "electric field gradients and quadrupole couplings", "method": {"name": "r²SCAN", "program": "dft", "known_error": "In our tests on 74 crystals, 83 quadrupole couplings of various elements lay typically 10% from the measured ones, and within 25% four times in five, though small ones can be far off."}, "notes": ["The gradients are for atoms at rest. Vzz is the tensor's principal value of largest size.", "Spin–orbit coupling is left out, which can move the gradients at and beside Pb. In our tests it moved some heavy elements' by next to nothing, and Bi's in Bi₂Se₃ by over half.", "We haven't compared a gradient at Ra and Pb with measurement, so the known error doesn't cover it.", "The remaining notes are on the crystal's structure and ground state.", "Nearly all the compounds of Ra from which the hull is built are copies of like elements' compounds, so a missing competing phase is likelier than usual.", "The gap of a halide in r²SCAN is typically 25 to 35% too narrow, by our tests."], "values": {"sites": {"Ra": {"Vzz_1e21_V_per_m2": 13.3, "asymmetry": 0.0}, "Pb": {"Vzz_1e21_V_per_m2": -13.1, "asymmetry": 0.0}, "F": {"Vzz_1e21_V_per_m2": 13.2, "asymmetry": 0.22, "Vzz_axis": "towards a neighbouring Pb"}}}, "structure": {"cell": {"a": 7.591, "c": 7.655}, "sites": [["Ra", "3a", 0, 0, 0], ["Pb", "3b", 0, 0, 0.5], ["F", "18f", 0.0592, 0.2355, 0.6717]], "relaxed_in": "r²SCAN", "starting_structure": "a guess, made by putting other elements into another crystal's structure, with its cell estimated from like compounds, by learned potentials and a fit to DFT's volumes"}, "ground_state": {"method": "r²SCAN", "program": "dft", "energy_above_hull_meV_per_atom": 0, "magnetic_order": "none"}, "notes_on_the_results": {"notes": ["By Löwdin's projections, F's p orbital along the axis of Vzz holds 1.73 electrons, and the two across it 1.93 each on average. These counts move charge from anions to cations, so they compare only between sites with like neighbours, and to about 0.03 electron. In our tests an imbalance of under 0.2 electron followed the gradient poorly."]}, "run_times": {"this_property": ["r²SCAN single point with electric field gradients (8 atoms, 320 k-points): 24 s on 4 vCPUs (Intel Xeon).", "r²SCAN single point (8 atoms, 320 k-points): 25 s on 4 vCPUs (Intel Xeon).", "Together these used 3.3 vCPU-minutes."]}}